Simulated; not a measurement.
{"material": "P-6m2 NbN(10-10) on R-3m CaCN₂(01-12)", "family": "metals on semiconductors and insulators", "design": {"substrate": "CaCN2", "film": "NbN P-6m2", "fit": 1}, "method": "One abrupt interface between two stoichiometric slabs in vacuum, at 0 K, with the film strained to the substrate. Indices are on the axes of each space group's standard setting. Each crystal was relaxed beforehand in r²SCAN+rVV10 in VASP. The learned potential PET-MAD ranked its faces and endings, and with D3 chose the arrangement, and but for magnetic metals and some other magnets set the film's thinning and inner displacements and each slab's far face, which DFT holds as they are. r²SCAN+rVV10 in our DFT code (PAW, 480 eV, dipole correction) relaxed up to 6 Å on each side of the interface, and the same atoms of each slab alone, for up to three pairs of endings. The values are those of the pair with the highest work of separation less the cost of its two cuts, which is the potential's less what the bare slabs gain in DFT. Band edges are those of the unstrained bulk crystals in HSE06, plus any spin–orbit shift from r²SCAN in VASP, lined up by the atoms' potentials in each slab's middle, and followed to the interface along any field there.", "check_against_measurements": {"summary": "The barriers were compared with published measurements on 249 pairs, whatever face was measured and with a pair's two barriers related by its measured gap, and were 0.45 eV off for electrons and 0.53 for holes (root mean square), with the largest misses on wide gaps. Their differences between two substrates under one metal beat predicting none, though for electrons only narrowly without the gaps of over 5 eV, but those between two metals on one substrate didn't: they were 0.44 eV off against 0.38, though 70% of those measured at 0.2 eV or more had the right sign. The works were compared with those of 62 pairs, mostly from liquid drops on ceramics or glass and then raised by 28% (the median by which the solid metals' calculated surface energies exceed their liquids' measured surface tensions), and were 0.76 J/m² too high on average, most of all on nitrides, SiC and diamond, and their differences were worse than predicting none (1.04 against 0.54 J/m²). The dipole is unchecked. Where two metals' barriers were calculated to differ by 0.65 eV or more, the measured difference was typically a third of that, so a ranking of metals is the calculation's, and may not hold in real contacts. The 25 electron barriers that were calculated at 0.6 eV or less, with 1.5 eV or more for holes, were 0.5 eV too low on average. About a fifth of the library was added after this comparison: most of its magnets, ordered alloys and semimetals, every crystal of over 24 atoms, and those with Pr, Nd or a noble gas. Eleven electron barriers with those metals, seven of them Cr's, were then 0.77 eV off, or 0.43 without Cr on BN, which was 2.2 eV too low. Three more were stopped unfinished.", "properties": {"electron barrier": {"bar": "missed, with an error in a change of substrate of 0.63 eV, against a bar of 0.40 and 1.31 for predicting no change", "least_change_taken_as_resolved": "0.65 eV"}, "hole barrier": {"bar": "missed, with an error in a change of substrate of 0.80 eV, against a bar of 0.40 and 1.71 for predicting no change", "least_change_taken_as_resolved": "0.8 eV"}}, "failed": {"a barrier's change between two metals on one substrate": "an error of 0.44 eV, against a bar of 0.40 and 0.38 for predicting no change", "work of separation": "an error in a change of 1.04 J/m², against a bar of 0.45 and 0.54 for predicting no change"}}, "warnings": ["Nothing tests how far the two crystals would react in time, or whether this interface could be grown. Other faces, endings or oxygen contents can give very different values."], "caution": "Some of these results are doubtful; see the notes after them.", "substrate": {"formula": "CaCN2", "space_group": "R-3m", "lattice_lengths_A": [3.667, 3.667, 14.834], "face": "(01-12)", "cells_in_the_ending": 1, "outer_planes_before_relaxing": "N, CaC at 0.5 Å, N at 1.0 Å, N at 2.9 Å", "on_the_relaxed_bare_face": "each element's outermost atom lies at a depth of 0.0 Å for N, 0.4 Å for C and 0.4 Å for Ca", "hse06_gap_eV": 4.85, "r2scan_rvv10_gap_without_spin_orbit_coupling_eV": 3.92, "spin_orbit_coupling_included": false, "bare_ionisation_energy_eV": 5.4, "bare_electron_affinity_eV": 0.55}, "film": {"formula": "NbN", "space_group": "P-6m2", "lattice_lengths_A": [2.948, 2.948, 2.873], "face": "(10-10)", "cells_in_the_ending": 1, "outer_planes_before_relaxing": "N, Nb at 0.9 Å, N at 2.6 Å", "on_the_relaxed_bare_face": "each element's outermost atom lies at a depth of 0.0 Å for N and 0.6 Å for Nb", "note": "The lattice lengths are the unstrained crystal's, and the bare levels the strained film's.", "bare_work_function_eV": 5.45}, "fit": "9 cells of NbN(10-10) on 4 of CaCN₂(01-12), with [1-21-9] along [4-1-3-1], in 78.9 Å² and 202 atoms; the film is strained by +3.8% and −0.3% in the plane and −0.9% along its normal", "values": {"electron_barrier_eV": 3.46, "hole_barrier_eV": 1.39, "work_of_separation_J_per_m2": 0.75, "shortest_distance_across_A": 2.07, "interface_dipole_eV": 1.44}, "standard_errors": {}, "definitions": {"electron_barrier_eV": "The substrate's conduction edge less the Fermi level.", "hole_barrier_eV": "The Fermi level less the substrate's valence edge.", "work_of_separation_J_per_m2": "The energy to part the interface into two relaxed slabs, with the film still strained.", "shortest_distance_across_A": "The shortest distance between an atom of the substrate and one of the film.", "interface_dipole_eV": "How far joining raises the film's levels against the substrate's, from where a common vacuum level puts them."}, "search": ["the learned potential PET-MAD, with D3's dispersion, relaxed 32 placings, and has a work of separation of 0.84 J/m² for this one", "CaCN₂ ends, before relaxing and in one cell of its face, in N, CaC at 0.5 Å, N at 1.0 Å, N at 2.9 Å", "NbN ends, before relaxing and in one cell of its face, in N, Nb at 0.9 Å, N at 2.6 Å"], "other_endings": [], "bonding": "shortest distance across 2.07 Å (Nb–N, the film's atom first); contacts within 1.17 times their covalent radii and 0.7 Å of both atoms' shortest: Nb–N 2.5 per nm² at 2.07–2.54 Å, N–Ca 5.1 per nm² at 2.68–2.75 Å", "structure": {"cell_A": [[7.334, 5.379, 0.0], [-7.334, 5.379, 0.0], [0.0, 0.0, 44.8]], "symbols": "N Ca C N N Ca C N N Ca C N N Ca C N N Ca C N N Ca C N N Ca C N N Ca C N N Ca C N N Ca C N N Ca C N N Ca C N N Ca C N N Ca C N N Ca C N N Ca C N N Ca C N N Ca C N N Ca C N N Ca C N N Ca C N N Ca C N N Ca C N N Ca C N N Ca C N N Ca C N N Ca C N N Ca C N Nb N Nb N Nb N Nb N Nb N Nb N Nb N Nb N Nb N Nb N Nb N Nb N Nb N Nb N Nb N Nb N Nb N Nb N Nb N Nb N Nb N Nb N Nb N Nb N Nb N Nb N Nb N Nb N Nb N Nb N Nb N Nb N Nb N Nb N Nb N Nb N Nb N Nb N Nb N Nb N Nb N Nb N Nb N Nb N Nb N", "substrate_atoms": 112, "positions_from_the_learned_potential_A": [[-1.83, 7.06, 6.8], [3.67, 3.15, 7.24], [-1.83, 5.9, 7.17], [5.5, 4.72, 7.56], [3.67, 2.97, 9.64], [5.5, 4.52, 10.06], [-3.67, 7.21, 10.1], [0.0, 6.07, 10.57], [5.5, 4.2, 12.52], [-3.67, 5.76, 13.01], [-1.83, 8.45, 13.01], [-1.83, 7.32, 13.49], [-3.67, 5.45, 15.44], [-1.83, 7.01, 15.93], [3.67, 4.32, 15.93], [-0.0, 8.57, 16.41], [-1.83, 6.7, 18.36], [3.67, 2.88, 18.85], [-1.83, 5.57, 18.85], [5.5, 4.44, 19.33], [-3.66, 7.94, 21.32], [5.49, 4.16, 21.79], [-3.68, 6.81, 21.79], [0.03, 5.69, 22.22], [-1.91, 9.28, 24.25], [-3.62, 5.33, 24.69], [-1.87, 8.06, 24.46], [-1.82, 6.86, 24.63], [1.84, 1.68, 6.8], [0.0, 3.15, 7.24], [-5.5, 5.9, 7.17], [1.84, 4.72, 7.56], [-0.0, 2.97, 9.64], [1.84, 4.52, 10.06], [0.0, 1.83, 10.1], [-3.67, 6.07, 10.57], [1.83, 4.2, 12.52], [0.0, 0.38, 13.01], [1.83, 3.07, 13.01], [1.83, 1.94, 13.49], [0.0, 0.07, 15.44], [1.83, 1.63, 15.93], [0.0, 4.32, 15.93], [3.67, 3.19, 16.41], [-5.5, 6.7, 18.36], [-0.0, 2.88, 18.85], [-5.5, 5.57, 18.85], [1.83, 4.44, 19.33], [0.01, 2.55, 21.31], [1.85, 4.16, 21.74], [0.02, 1.45, 21.86], [-3.71, 5.67, 22.26], [1.8, 3.87, 24.13], [-0.05, 10.62, 24.8], [2.13, 2.88, 24.74], [2.49, 1.88, 25.37], [1.84, 7.06, 6.8], [0.0, 8.53, 7.24], [1.84, 5.9, 7.17], [-5.5, 4.72, 7.56], [-0.0, 8.34, 9.64], [-5.5, 4.52, 10.06], [0.0, 7.21, 10.1], [3.67, 6.07, 10.57], [-5.5, 4.2, 12.52], [-0.0, 5.76, 13.01], [1.83, 8.45, 13.01], [1.83, 7.32, 13.49], [0.0, 5.45, 15.44], [1.83, 7.01, 15.93], [0.0, 9.7, 15.93], [-3.67, 3.19, 16.41], [1.83, 6.7, 18.36], [-0.0, 8.26, 18.85], [1.83, 5.57, 18.85], [-5.5, 4.44, 19.33], [-0.02, 7.97, 21.32], [-5.52, 4.13, 21.78], [-0.0, 6.83, 21.77], [3.68, 5.75, 22.34], [1.84, 9.14, 24.29], [-0.01, 5.43, 24.68], [1.84, 8.0, 24.75], [1.84, 6.85, 25.19], [-1.83, 1.68, 6.8], [-3.66, 3.15, 7.24], [5.5, 5.9, 7.17], [-1.83, 4.72, 7.56], [-3.67, 2.97, 9.64], [-1.83, 4.52, 10.06], [3.67, 7.21, 10.1], [0.0, 0.7, 10.57], [-1.83, 4.2, 12.52], [3.67, 5.76, 13.01], [-1.83, 3.07, 13.01], [-1.83, 1.94, 13.49], [3.67, 5.45, 15.44], [-1.83, 1.63, 15.93], [-3.67, 4.32, 15.93], [-0.0, 3.19, 16.41], [5.5, 6.7, 18.36], [-3.67, 2.88, 18.85], [5.5, 5.57, 18.85], [-1.83, 4.44, 19.33], [3.66, 7.96, 21.29], [-1.83, 4.15, 21.74], [3.67, 6.86, 21.82], [0.03, 0.35, 22.4], [-1.8, 3.73, 24.17], [3.72, 5.49, 24.78], [-1.66, 2.68, 24.75], [-1.54, 1.59, 25.33], [1.93, 6.34, 38.0], [-0.11, 6.03, 37.22], [0.7, 7.23, 35.53], [-1.33, 6.93, 34.67], [1.93, 6.33, 32.99], [-0.1, 6.03, 32.15], [0.72, 7.22, 30.44], [-1.33, 6.92, 29.62], [-0.52, 8.13, 27.88], [-0.14, 5.99, 27.23], [4.37, 4.54, 38.0], [2.34, 4.24, 37.22], [3.15, 5.44, 35.53], [1.11, 5.14, 34.67], [4.37, 4.54, 32.99], [2.34, 4.24, 32.15], [3.16, 5.43, 30.44], [1.12, 5.12, 29.6], [1.9, 6.34, 27.76], [2.36, 4.25, 27.2], [-0.52, 8.13, 38.0], [-2.55, 7.83, 37.22], [-1.74, 9.02, 35.53], [3.56, 3.34, 34.67], [-0.52, 8.12, 32.99], [-2.55, 7.82, 32.15], [-1.74, 9.02, 30.46], [3.57, 3.37, 29.64], [4.37, 4.52, 27.95], [-2.54, 7.83, 27.31], [0.3, 3.95, 38.0], [-1.74, 3.64, 37.22], [-0.92, 4.84, 35.53], [-2.96, 4.54, 34.67], [0.3, 3.94, 32.99], [-1.73, 3.64, 32.15], [-0.91, 4.83, 30.45], [-2.96, 4.54, 29.63], [-2.13, 5.72, 27.92], [-1.74, 3.68, 27.28], [2.74, 2.15, 38.0], [0.71, 1.85, 37.22], [1.52, 3.05, 35.53], [-0.52, 2.75, 34.67], [2.74, 2.15, 32.99], [0.71, 1.85, 32.15], [1.54, 3.03, 30.43], [-0.51, 2.75, 29.63], [0.29, 3.92, 27.92], [0.66, 1.82, 27.3], [-2.15, 5.74, 38.0], [-4.18, 5.44, 37.22], [-3.37, 6.63, 35.53], [-5.41, 6.33, 34.67], [-2.15, 5.73, 32.99], [-4.18, 5.43, 32.15], [-3.38, 6.64, 30.44], [-5.4, 6.32, 29.62], [2.75, 2.13, 27.54], [-4.14, 5.35, 27.23], [-1.33, 1.56, 38.0], [3.97, 6.63, 37.22], [-2.55, 2.45, 35.53], [2.74, 7.53, 34.67], [-1.33, 1.55, 32.99], [3.97, 6.63, 32.15], [-2.54, 2.43, 30.43], [2.75, 7.52, 29.62], [-3.78, 3.33, 27.91], [3.93, 6.58, 27.26], [-6.22, 5.14, 38.0], [6.41, 4.84, 37.22], [-0.11, 0.65, 35.53], [5.19, 5.73, 34.67], [-6.22, 5.14, 32.99], [6.41, 4.84, 32.15], [-0.1, 0.66, 30.45], [5.2, 5.73, 29.61], [-1.35, 1.55, 27.69], [6.45, 4.79, 27.24], [-3.78, 3.35, 38.0], [1.52, 8.42, 37.22], [-5.0, 4.24, 35.53], [0.3, 9.32, 34.67], [-3.78, 3.34, 32.99], [1.53, 8.42, 32.15], [-4.99, 4.24, 30.46], [0.29, 9.32, 29.65], [-6.21, 5.12, 27.96], [1.5, 8.48, 27.34]], "relaxed_positions_A": [[-1.83, 7.06, 6.8], [3.67, 3.15, 7.24], [-1.83, 5.9, 7.17], [5.5, 4.72, 7.56], [3.67, 2.97, 9.64], [5.5, 4.52, 10.06], [-3.67, 7.21, 10.1], [0.0, 6.07, 10.57], [5.5, 4.2, 12.52], [-3.67, 5.76, 13.01], [-1.83, 8.45, 13.01], [-1.83, 7.32, 13.49], [-3.67, 5.45, 15.44], [-1.83, 7.01, 15.93], [3.67, 4.32, 15.93], [0.0, 8.57, 16.41], [-1.83, 6.7, 18.36], [3.67, 2.88, 18.85], [-1.83, 5.57, 18.85], [5.5, 4.44, 19.33], [-3.65, 7.97, 21.3], [5.51, 4.17, 21.8], [-3.66, 6.83, 21.75], [0.02, 5.69, 22.15], [-1.92, 9.33, 24.26], [-3.56, 5.32, 24.6], [-1.86, 8.11, 24.43], [-1.8, 6.91, 24.58], [1.84, 1.68, 6.8], [0.0, 3.15, 7.24], [-5.5, 5.9, 7.17], [1.84, 4.72, 7.56], [-0.0, 2.97, 9.64], [1.84, 4.52, 10.06], [0.0, 1.83, 10.1], [-3.67, 6.07, 10.57], [1.83, 4.2, 12.52], [0.0, 0.38, 13.01], [1.83, 3.07, 13.01], [1.83, 1.94, 13.49], [0.0, 0.07, 15.44], [1.83, 1.63, 15.93], [0.0, 4.32, 15.93], [3.67, 3.19, 16.41], [-5.5, 6.7, 18.36], [0.0, 2.88, 18.85], [-5.5, 5.57, 18.85], [1.83, 4.44, 19.33], [0.04, 2.57, 21.28], [1.87, 4.21, 21.7], [0.02, 1.47, 21.82], [-3.67, 5.68, 22.19], [1.83, 3.98, 24.06], [-0.03, 10.69, 24.79], [2.13, 2.92, 24.55], [2.45, 1.86, 25.11], [1.84, 7.06, 6.8], [0.0, 8.53, 7.24], [1.84, 5.9, 7.17], [-5.5, 4.72, 7.56], [-0.0, 8.34, 9.64], [-5.5, 4.52, 10.06], [0.0, 7.21, 10.1], [3.67, 6.07, 10.57], [-5.5, 4.2, 12.52], [0.0, 5.76, 13.01], [1.83, 8.45, 13.01], [1.83, 7.32, 13.49], [0.0, 5.45, 15.44], [1.83, 7.01, 15.93], [0.0, 9.7, 15.93], [-3.67, 3.19, 16.41], [1.83, 6.7, 18.36], [0.0, 8.26, 18.85], [1.83, 5.57, 18.85], [-5.5, 4.44, 19.33], [-0.01, 8.0, 21.3], [-5.51, 4.17, 21.77], [0.0, 6.84, 21.73], [3.73, 5.75, 22.27], [1.85, 9.31, 24.22], [0.01, 5.5, 24.64], [1.84, 8.12, 24.55], [1.84, 6.94, 24.86], [-1.83, 1.68, 6.8], [-3.66, 3.15, 7.24], [5.5, 5.9, 7.17], [-1.83, 4.72, 7.56], [-3.67, 2.97, 9.64], [-1.83, 4.52, 10.06], [3.67, 7.21, 10.1], [0.0, 0.7, 10.57], [-1.83, 4.2, 12.52], [3.67, 5.76, 13.01], [-1.83, 3.07, 13.01], [-1.83, 1.94, 13.49], [3.67, 5.45, 15.44], [-1.83, 1.63, 15.93], [-3.67, 4.32, 15.93], [0.0, 3.19, 16.41], [5.5, 6.7, 18.36], [-3.67, 2.88, 18.85], [5.5, 5.57, 18.85], [-1.83, 4.44, 19.33], [3.66, 8.0, 21.28], [-1.8, 4.14, 21.74], [3.69, 6.87, 21.77], [0.01, 0.37, 22.37], [-1.74, 3.77, 24.16], [3.75, 5.62, 24.75], [-1.64, 2.69, 24.72], [-1.55, 1.6, 25.3], [1.91, 6.28, 38.06], [-0.13, 5.97, 37.28], [0.68, 7.17, 35.58], [-1.35, 6.87, 34.73], [1.9, 6.27, 33.04], [-0.13, 5.97, 32.21], [0.69, 7.16, 30.51], [-1.36, 6.86, 29.68], [-0.53, 8.06, 27.97], [-0.15, 5.93, 27.28], [4.35, 4.48, 38.06], [2.31, 4.18, 37.28], [3.13, 5.37, 35.58], [1.09, 5.07, 34.73], [4.35, 4.48, 33.04], [2.32, 4.18, 32.21], [3.13, 5.37, 30.52], [1.09, 5.06, 29.66], [1.9, 6.27, 27.92], [2.33, 4.17, 27.24], [-0.54, 8.07, 38.06], [-2.58, 7.76, 37.28], [-1.76, 8.96, 35.58], [3.53, 3.28, 34.73], [-0.54, 8.06, 33.04], [-2.57, 7.76, 32.21], [-1.77, 8.97, 30.54], [3.57, 3.37, 29.78], [4.33, 4.43, 28.03], [-2.62, 7.75, 27.4], [0.28, 3.89, 38.06], [-1.76, 3.58, 37.28], [-0.95, 4.78, 35.58], [-2.98, 4.48, 34.73], [0.28, 3.88, 33.04], [-1.76, 3.58, 32.21], [-0.94, 4.77, 30.51], [-2.98, 4.49, 29.68], [-2.13, 5.64, 27.96], [-1.75, 3.63, 27.36], [2.72, 2.09, 38.06], [0.68, 1.79, 37.28], [1.5, 2.98, 35.58], [-0.54, 2.68, 34.73], [2.72, 2.09, 33.04], [0.69, 1.79, 32.21], [1.52, 2.97, 30.5], [-0.53, 2.68, 29.67], [0.27, 3.86, 27.96], [0.68, 1.77, 27.37], [-2.17, 5.68, 38.06], [-4.21, 5.37, 37.28], [-3.39, 6.57, 35.58], [-5.43, 6.27, 34.73], [-2.17, 5.67, 33.04], [-4.2, 5.37, 32.21], [-3.43, 6.59, 30.5], [-5.46, 6.19, 29.78], [2.7, 2.07, 27.15], [-4.18, 5.32, 27.23], [-1.35, 1.49, 38.06], [3.94, 6.57, 37.28], [-2.58, 2.39, 35.58], [2.72, 7.47, 34.73], [-1.35, 1.49, 33.04], [3.95, 6.57, 32.21], [-2.57, 2.38, 30.5], [2.73, 7.46, 29.69], [-3.8, 3.27, 27.96], [3.9, 6.53, 27.32], [-6.24, 5.08, 38.06], [6.39, 4.78, 37.28], [-0.13, 0.59, 35.58], [5.16, 5.67, 34.73], [-6.24, 5.07, 33.04], [6.39, 4.77, 32.21], [-0.13, 0.59, 30.53], [5.16, 5.67, 29.67], [-1.37, 1.5, 27.82], [6.43, 4.74, 27.34], [-3.8, 3.29, 38.06], [1.5, 8.36, 37.28], [-5.02, 4.18, 35.58], [0.28, 9.26, 34.73], [-3.8, 3.28, 33.04], [1.5, 8.36, 32.21], [-5.02, 4.17, 30.53], [0.28, 9.26, 29.72], [-6.21, 5.06, 28.05], [1.48, 8.39, 27.42]], "largest_force_eV_per_A": 0.074}, "notes_on_the_results": {"known_limit": "Against measurements of liquid metals on crystals with a gap, this method's works of separation did worse than predicting no change. They are those of ideal, clean faces, and can be many times the measured ones, above all on diamond, SiC and nitrides. Our DFT code often warns that a k-mesh, which is shifted off Γ, lacks the crystal's symmetry. For 107 bulk crystals with that warning, the HSE06 gaps were within 0.1 eV of VASP's. Its effect on the slabs is untested. "}, "run_times": ["structure search with the learned potential PET-MAD and D3 (202 atoms): 462 s on 16 vCPUs (Intel Xeon).", "r²SCAN+rVV10 potentials and edges of a bulk crystal in our DFT code (4 atoms): 5 s on 16 vCPUs (AMD EPYC).", "HSE06 band edges of a bulk crystal in our DFT code (4 atoms): 8 s on 16 vCPUs (Intel Xeon).", "r²SCAN+rVV10 relaxation of a slab in our DFT code, 3 runs (90 to 202 atoms): 53 to 537 s each on 16 vCPUs (AMD EPYC).", "r²SCAN+rVV10 single point of a slab in our DFT code, 3 runs (90 to 202 atoms): 32 to 334 s each on 16 vCPUs (AMD EPYC)."]}